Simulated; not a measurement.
{"formula": "PbCuCmSe3", "space_group": "Cmcm", "property": "effective masses", "method": {"name": "r²SCAN+rVV10 without spin–orbit coupling or phonons, as the bare bands' conductivity masses, averaged over each edge's carriers at 300 K", "program": "The DFT code and BoltzTraP2 26.3.1", "known_error": "We have no test on magnets or on f bands, whose masses depend strongly on the functional."}, "notes": ["A carrier's mass is the harmonic mean over directions.", "The distance to the next band is the least at one k-point, among the states within 0.1 eV of the edge.", "The moments are held in their order, which a real crystal may have lost at 300 K. Another order, even of nearly the same energy, can halve or double a heavy mass.", "In reality an actinide's 5f bands are much changed by spin–orbit coupling and by correlation, which are left out, so the figures for any edge that is made of them are only a rough guide.", "The remaining notes are on the crystal's structure and ground state.", "Nearly all the compounds of Cm from which the hull is built are copies of like elements' compounds, so a missing competing phase is likelier than usual.", "The gap in r²SCAN+rVV10 is typically 20 to 30% too narrow, by our tests.", "With spin–orbit coupling a gap in r²SCAN+rVV10 is usually too narrow, so it needn't be nearer the real one than the gap without.", "r²SCAN+rVV10 can choose the wrong magnetic order, or give one to a crystal that really has none."], "caution": "The crystal's structure or ground state is in some doubt; see the notes after the results.", "values": {"electron_mass_mₑ": 0.71, "electron_masses_by_direction_mₑ": {"along b": 0.49, "along a": 0.56, "along c": 2.3}, "electron_density_of_states_mass_mₑ": 2.5, "effective_density_of_conduction_states_at_300_K_per_cm3": 1e+20, "distance_to_the_next_conduction_band_of_its_spin_eV": 0.05, "hole_mass_mₑ": 1.6, "hole_masses_by_direction_mₑ": {"along b": 1.2, "along a": 1.4, "along c": 3.5}, "hole_density_of_states_mass_mₑ": 4.4, "effective_density_of_valence_states_at_300_K_per_cm3": 2.3e+20, "distance_to_the_next_valence_band_of_its_spin_eV": 0.0}, "structure": {"cell": {"a": 4.073, "b": 13.451, "c": 10.742}, "sites": [["Pb", "4c", 0, 0.2426, 0.25], ["Cu", "4c", 0, 0.5308, 0.25], ["Cm", "4a", 0, 0, 0], ["Se", "4c", 0, 0.9212, 0.25], ["Se", "8f", 0, 0.3573, 0.5709]], "relaxed_in": "r²SCAN+rVV10", "starting_structure": "a guess, made by putting other elements into another crystal's structure, with its cell estimated from like compounds, by learned potentials and a fit to DFT's volumes"}, "ground_state": {"method": "r²SCAN+rVV10", "program": "dft", "energy_above_hull_meV_per_atom": 13, "magnetic_order": "antiferromagnetic"}, "notes_on_the_results": {"notes": ["The magnetic cell is twice as large as the crystal's primitive cell. That folds the bands, so the next band can be the same one, brought from another wavevector.", "The remaining notes are on the crystal's structure and ground state.", "The ground state's band edges weren't searched for again with spin–orbit coupling, so its gap with that may be too wide."]}, "run_times": {"this_property": ["r²SCAN+rVV10 single point with band energies, 9 runs (24 atoms, 72 k-points, spin-polarised): from 48 s (bands at 1 k-point) to 12 min (bands at 160 k-points) on 16 vCPUs, summing to 47 min.", "BoltzTraP2, band interpolation and Boltzmann transport (24 atoms, 20 bands, 747 irreducible k-points): 16 s on 4 vCPUs (AMD EPYC).", "Together these used 12 vCPU-hours."]}}